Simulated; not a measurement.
{"material": "amorphous As₂₇Ge₂₀Si₁₀Te₄₃", "family": "chalcogenide glasses", "design": {"Ge": 20, "As": 27, "Sb": 0, "Si": 10, "Ga": 0, "chalcogens": {"Te": 100}}, "nominal_atomic_percent": {"As": 27, "Ge": 20, "Si": 10, "Te": 43.0}, "method": "One small cell of this glass, which a learned potential quenched from the melt. r²SCAN-D3 in the DFT code relaxed the atoms without spin, in a cell whose volume the potential had set, and HSE06 was run on the result. A gap lies between a cell's highest filled and lowest empty levels at Γ. The gap without tail states leaves about four orbitals per hundred atoms out of each band. The formation energy is from the elements' crystals, with no correction. The quench is many orders of magnitude faster than any real melt's, and the glass has no hydrogen or pores, so a deposited film may be denser or lighter. This composition may crystallise or unmix when it is really melted. In tests r²SCAN-D3 lowered the potential's resting cells by 20 to 75 meV/atom, so the potential's structures are approximate.", "check_against_measurements": "None of these values has been checked against measurements.", "atoms_in_the_cell": {"As": 22, "Ge": 16, "Si": 8, "Te": 34}, "shows_crystalline_order": false, "formation_energy_ev_per_atom": 0.067, "r2scan_gap_ev": 0.326, "r2scan_gap_without_tail_states_ev": 1.077, "hse06_gap_ev": 0.474, "hse06_gap_without_tail_states_ev": 1.404, "relaxation": {"converged": true, "steps": 21, "energy_change_ev": -1.658, "largest_force_left_ev_per_angstrom": 0.047}, "structure_from_the_learned_potential": {"cubic_cell_side_angstrom": 13.583, "positions_angstrom": {"As": [[5.27, 3.915, 12.858], [2.97, 2.183, 6.111], [3.941, 7.108, 10.066], [6.874, 2.731, 7.299], [0.266, 10.176, 6.065], [4.347, 0.213, 10.581], [9.98, 11.829, 6.076], [13.168, 5.444, 0.042], [12.609, 8.629, 12.846], [4.419, 4.723, 9.722], [3.338, 5.489, 13.316], [1.189, 12.463, 6.632], [12.492, 3.777, 9.988], [2.147, 2.059, 8.462], [7.606, 11.862, 0.799], [7.699, 11.856, 4.999], [4.191, 8.891, 6.763], [12.979, 2.468, 5.675], [0.685, 5.51, 10.175], [3.803, 4.545, 5.665], [1.898, 5.568, 6.837], [11.526, 12.373, 4.176]], "Ge": [[8.269, 3.854, 3.095], [13.295, 1.988, 8.093], [11.364, 4.996, 11.935], [11.865, 8.577, 10.454], [3.948, 12.087, 12.299], [5.432, 4.732, 7.487], [8.035, 13.171, 2.898], [10.154, 4.382, 1.555], [1.75, 11.421, 13.266], [1.744, 11.711, 2.201], [6.801, 0.131, 10.551], [11.685, 8.008, 3.364], [2.45, 9.474, 5.156], [3.994, 1.815, 12.441], [13.431, 0.151, 4.99], [10.254, 6.659, 10.45]], "Si": [[10.652, 2.114, 5.347], [6.189, 7.78, 9.383], [5.309, 3.806, 1.668], [11.539, 10.779, 12.812], [2.714, 7.509, 8.001], [1.387, 4.578, 12.253], [5.889, 10.134, 9.658], [2.257, 4.371, 8.831]], "Te": [[0.004, 6.372, 4.026], [0.532, 8.892, 8.4], [9.403, 3.566, 12.783], [7.727, 9.435, 4.009], [12.621, 3.45, 1.626], [5.588, 10.069, 12.176], [3.798, 10.879, 8.464], [1.387, 2.098, 12.096], [6.514, 5.766, 2.684], [7.071, 6.74, 7.253], [9.608, 0.677, 7.132], [13.117, 12.714, 12.727], [3.805, 11.506, 4.077], [10.249, 8.624, 5.44], [1.103, 0.585, 2.768], [5.192, 9.638, 2.497], [7.535, 11.853, 8.812], [10.836, 5.093, 8.428], [2.3, 7.719, 3.253], [9.481, 4.351, 5.33], [10.344, 10.696, 10.606], [13.035, 10.233, 2.569], [2.829, 4.094, 1.943], [9.975, 10.716, 1.232], [10.165, 7.021, 1.443], [13.049, 12.995, 8.518], [1.589, 8.927, 12.571], [5.136, 0.857, 6.816], [7.521, 2.564, 9.845], [8.295, 0.146, 12.716], [7.709, 6.995, 11.25], [4.447, 0.061, 0.784], [6.468, 1.869, 2.95], [10.378, 0.945, 2.992]]}}, "structure_relaxed_by_dft": {"cubic_cell_side_angstrom": 13.583, "positions_angstrom": {"As": [[5.228, 4.048, 12.938], [3.187, 2.128, 6.093], [3.979, 7.079, 9.899], [7.118, 2.59, 7.255], [0.242, 10.111, 6.153], [4.579, 0.366, 10.648], [10.389, 11.48, 5.874], [13.119, 5.386, 13.562], [12.498, 8.676, 12.698], [4.388, 4.673, 9.745], [3.181, 5.464, 13.235], [1.103, 12.44, 6.748], [12.346, 3.787, 9.832], [2.123, 2.001, 8.358], [7.699, 11.967, 0.947], [8.021, 11.641, 5.175], [4.273, 9.002, 6.594], [12.905, 2.351, 5.539], [0.684, 5.324, 10.101], [4.098, 4.404, 5.688], [2.128, 5.503, 6.646], [11.646, 12.223, 3.758]], "Ge": [[8.169, 4.054, 3.033], [13.256, 1.94, 7.984], [11.292, 5.042, 11.873], [11.525, 9.034, 10.338], [3.979, 12.244, 12.337], [5.621, 4.527, 7.618], [7.924, 13.249, 3.118], [10.074, 4.338, 1.452], [1.617, 11.637, 13.107], [1.811, 12.049, 2.043], [7.036, 0.047, 10.705], [11.599, 8.174, 3.117], [2.425, 9.602, 5.111], [4.168, 1.824, 12.621], [13.437, 0.015, 4.9], [10.183, 6.829, 10.486]], "Si": [[10.57, 2.058, 5.133], [6.257, 7.738, 9.435], [5.134, 4.081, 1.761], [11.387, 10.709, 13.207], [2.889, 7.479, 7.759], [1.275, 4.381, 12.217], [5.9, 10.105, 9.634], [2.295, 4.319, 8.689]], "Te": [[13.462, 6.617, 4.242], [0.609, 8.537, 8.264], [9.261, 3.673, 12.676], [7.772, 9.151, 4.258], [12.511, 3.384, 1.537], [5.491, 10.113, 12.151], [3.745, 10.748, 8.505], [1.562, 1.894, 12.321], [6.517, 6.038, 2.54], [7.14, 6.664, 7.317], [9.543, 0.443, 6.709], [12.802, 12.767, 12.902], [3.751, 11.583, 3.853], [10.262, 8.425, 5.432], [1.318, 0.836, 2.894], [5.231, 9.78, 2.446], [7.616, 11.806, 8.852], [10.53, 5.107, 8.479], [2.205, 7.745, 3.291], [9.639, 4.454, 5.166], [9.572, 10.382, 11.528], [13.442, 10.439, 2.802], [2.659, 4.372, 2.032], [9.904, 10.596, 1.752], [10.047, 6.952, 1.27], [12.959, 12.962, 8.613], [1.463, 9.176, 12.443], [5.325, 0.767, 6.799], [7.767, 2.389, 9.826], [8.601, 0.184, 12.881], [7.603, 6.765, 11.331], [4.73, 0.012, 0.887], [6.2, 2.268, 3.202], [10.206, 1.04, 2.775]]}}, "run_times": ["a learned potential's quench at 0.5 K/ps in LAMMPS, 4 melts to a run, 4 runs (400 atoms): 5,333 to 8,812 s each on 4 vCPUs (AMD EPYC, Intel Xeon).", "a learned potential's quench of 6 small cells in LAMMPS (81 atoms): 368 s on 4 vCPUs (AMD EPYC).", "r²SCAN-D3 relaxation, 6 runs (80 to 82 atoms): 186 to 405 s each on 16 vCPUs (AMD EPYC, Intel Xeon).", "r²SCAN-D3 single point, 6 runs (80 to 82 atoms): 10 to 37 s each on 16 vCPUs (AMD EPYC, Intel Xeon).", "HSE06 single point, 6 runs (80 to 82 atoms): 25 to 44 s each on 16 vCPUs (AMD EPYC)."]}